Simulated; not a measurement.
{"property": "energy of slip along a plane", "host": "C", "host_structure": "diamond-cubic", "slip": "slip by 1/6[1 1 -2] on (1 1 1), in the glide set", "condition": "10×10²⁰ free electrons per cm³", "series": ["The slip by 1/6[1 1 -2] on (1 1 1), in the glide set in diamond-cubic C, by free carriers"], "definition": "It's the generalised stacking-fault energy: the excess over the perfect crystal, for each unit of area, as the crystal above a plane slips on that below. Its highest value is the unstable fault energy, and isn't a dislocation's Peierls barrier. On the straight path the atoms and the cell relax only along the normal. No atom relaxes along the vector, and the plane keeps its smallest cell, so a lower route may exist. The carriers have a uniform background of opposite charge in place of dopants, in the neutral crystal's lattice. The smearing weakens their binding, and a deep level can draw only on the carriers of this short cell.", "method": "r²SCAN, with plane waves and PAW, in a leaning periodic cell of 22 atoms with no vacuum, and one slip plane in its 23 Å. The learned potential PET-MAD mapped 77 shifts, up to 0.5 Å to either side of the straight path, in the unstrained neutral crystal. It found no route over 4% lower, and r²SCAN's top fell by under 2% when it was shaken and freed sideways. The plane waves faded out smoothly about a cutoff of 390 eV, with Gaussian smearing of 0.1 eV, and energies are taken to zero width. It was relaxed on 15×15×1 k-points, and its energy is on 32×32×2. The DFT code's search for lower electronic states ran on each final structure, and included magnetic ones. HSE06, PBEsol and LDA repeated the highest points and the end as single points on r²SCAN's structures, at 390, 390 and 390 eV. The structures were scaled by 0.998 for PBEsol and 0.992 for LDA, which brings the pure host to that functional's own volume. HSE06 took the coarser mesh, and its energies add r²SCAN's change from that to the finer one. There is no spin–orbit coupling, and no vibration or temperature. Neighbours are listed out to 1.88 Å, or to 1.22 times the nearest one's distance if that is more.", "known_errors": "The energy of slip hasn't been checked against measurements. Cells half as long again moved six curves' tops by 0.3% on average. A search on a wider grid, with about four times the points, found no lower unbroken path for any of 20 curves drawn at random. The effect of strain or of carriers hasn't been checked against measurements.", "geometry_r2SCAN": {"vector_in_the_printed_cells_ang": [1.259, 0.727, 0.0], "its_length_ang": 1.453, "gap_between_the_atomic_planes_ang": 0.514}, "straight_path": {"highest_energy_mJ_per_m2": {"r2SCAN": 5181, "HSE06": 5451, "PBEsol": 4998, "LDA": 5126}, "agreement": "The methods agree on the sign. They span 453, or 9% of their mean size.", "its_share_of_the_vector": 0.5, "steepest_slope_r2SCAN_GPa": 131.04, "curve_r2SCAN": {"share_of_the_vector": [0.1, 0.2, 0.3, 0.4, 0.5, 0.6, 0.7, 0.8, 0.9, 1.0], "energy_mJ_per_m2": [835, 2638, 4189, 4925, 5181, 4960, 4268, 2854, 1158, 340], "restoring_stress_GPa": [104.38, 128.44, 73.47, 33.3, 1.4, -31.64, -67.11, -121.67, -101.28, 0.0], "expansion_along_the_normal_ang": [0.01, 0.02, 0.04, 0.06, 0.07, 0.07, 0.07, 0.06, 0.06, 0.05], "shortest_distance_across_the_plane_ang": ["C–C 1.48", "C–C 1.45", "C–C 1.43", "C–C 1.42", "C–C 1.41", "C–C 1.42", "C–C 1.43", "C–C 1.45", "C–C 1.49", "C–C 1.54"]}, "at_the_highest_point_r2SCAN": {"on_the_coarser_mesh_mJ_per_m2": 5237, "nearest_inequivalent_atoms": [{"element": "C", "height_ang": -4.4, "neighbours_ang": "4 C at 1.542", "bader_charge_e": -0.01}, {"element": "C", "height_ang": -3.89, "neighbours_ang": "4 C at 1.541", "bader_charge_e": -0.01}, {"element": "C", "height_ang": -2.35, "neighbours_ang": "1 C at 1.538, 3 C at 1.544", "bader_charge_e": 0.0}, {"element": "C", "height_ang": -1.83, "neighbours_ang": "1 C at 1.507, 3 C at 1.544", "bader_charge_e": 0.01}, {"element": "C", "height_ang": -0.32, "neighbours_ang": "2 C at 1.414, 1 C at 1.507", "bader_charge_e": -0.02}], "cell_ang": [[2.517, 0.0, 0.0], [1.259, 2.18, 0.0], [-0.629, -0.363, 22.679]], "atoms_ang": ["C 1.259 0.727 0.271", "C 1.259 0.727 1.811", "C 2.517 1.453 2.326", "C 2.517 1.453 3.867", "C 0.000 0.000 4.381", "C 0.000 0.000 5.922", "C 1.259 0.727 6.437", "C 1.259 0.727 7.975", "C 2.517 1.453 8.496", "C 2.517 1.453 10.003", "C 0.629 0.363 10.647", "C 0.629 0.363 12.154", "C 1.888 1.090 12.675", "C 1.888 1.090 14.213", "C 3.146 1.817 14.729", "C 3.146 1.817 16.269", "C 0.629 0.363 16.784", "C 0.629 0.363 18.325", "C 1.888 1.090 18.839", "C 1.888 1.090 20.380", "C 3.146 1.817 20.894", "C 3.146 1.817 22.435"]}}, "energy_at_the_straight_path's_end_mJ_per_m2": {"r2SCAN": 340, "HSE06": 357, "PBEsol": 294, "LDA": 315}, "perfect_crystal_r2SCAN": {"space_group": "Fd-3m (227)", "unstrained_cell_to_which_the_indices_refer": {"a_ang": 3.56, "b_ang": 3.56, "c_ang": 3.56, "alpha": 90.0, "beta": 90.0, "gamma": 90.0}, "bulk_modulus_at_fixed_shape_and_sites_GPa": 452, "unstrained_gap_eV": 4.36, "atoms": [{"element": "C", "neighbours_ang": "4 C at 1.541", "bader_charge_e": -0.01}]}, "run_times": ["r²SCAN relaxation of the perfect crystal, in the DFT code (2 atoms): 6 s on 8 vCPUs (AMD EPYC).", "a search of paths of slip on the learned potential PET-MAD (12 atoms): 22 s on 16 vCPUs (AMD EPYC).", "r²SCAN single points of the perfect crystal, in the DFT code (22 atoms): 105 s on 8 vCPUs (Intel Xeon).", "r²SCAN relaxations and single points along a slip, in the DFT code, 2 runs (22 atoms): 450 to 610 s each on 16 vCPUs (Intel Xeon, Intel Xeon 6975P-C).", "HSE06 single points on r²SCAN's structures, in the DFT code (22 atoms): 344 s on 16 vCPUs (AMD EPYC 9755).", "PBEsol search for the perfect crystal's volume, in the DFT code (2 atoms): 3 s on 8 vCPUs (AMD EPYC).", "PBEsol single points on r²SCAN's structures, in the DFT code (22 atoms): 50 s on 16 vCPUs (AMD EPYC).", "LDA search for the perfect crystal's volume, in the DFT code (2 atoms): 3 s on 8 vCPUs (AMD EPYC).", "LDA single points on r²SCAN's structures, in the DFT code (22 atoms): 69 s on 16 vCPUs (Intel Xeon 6975P-C)."]}